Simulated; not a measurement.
{"series": "Ideal strengths of B2 CoAl", "what_changes": "the load", "about": "These values are gathered from the members' own records, and the series may have further members that aren't given here. A pair of members is compared in the methods that have both. The methods disagree on it if two put it in opposite orders, each by more than any stated margin, and it's otherwise too close to tell if one is within that margin. Signs are counted likewise. A percentage is null where the mean size is within the margin. Agreement between methods doesn't show that they're right.", "quantities": [{"quantity": "the peak stress, in GPa", "methods_and_checks": [{"for": ["tension along [1 0 0]", "tension along [1 1 0]", "tension along [1 1 1]", "tension along [2 1 0]", "tension along [2 1 1]", "tension along [2 2 1]"], "about": "The ideal strength is the first peak of the true stress against the engineering strain, along a path that keeps the cell's periodicity and the symmetry that the load leaves. It is an upper bound for a crystal with no defects, and real ones usually fail far below it. Each functional followed its own path in VASP 6.6.1 (a patched build). On the cases calculated so far, the main method missed its check against published measurements, most of them taken from abstracts or at second hand: the limit in tension should be at least the strength of the best whiskers, nanowires and sheets, and was 2.4 times that at the median of 31 axes. But it was over 10% below in 5, mostly fcc metals along [1 1 0], whose measurements are themselves doubtful. Over all, the order was right in 84% of the pairs whose measurements differ by over 30%."}, {"for": ["compression along [1 0 0]", "compression along [1 1 0]", "compression along [1 1 1]", "uniaxial strain normal to (1 0 0)", "uniaxial strain normal to (1 1 0)", "uniaxial strain normal to (1 1 1)", "biaxial tension in (1 0 0)", "biaxial tension in (1 1 0)", "biaxial tension in (1 1 1)", "hydrostatic tension"], "about": "The ideal strength is the first peak of the true stress against the engineering strain, along a path that keeps the cell's periodicity and the symmetry that the load leaves. It is an upper bound for a crystal with no defects, and real ones usually fail far below it. Each functional followed its own path in VASP 6.6.1 (a patched build). Values of this sort haven't been checked against measurements."}, {"for": ["shear on (0 0 1) along [1 0 0]", "shear on (1 1 0) along [0 0 1]", "shear on (1 1 0) along [1 -1 0]", "shear on (1 1 0) along [1 -1 1]", "shear on (1 1 2) along [-1 -1 1]", "shear on (1 1 2) along [1 1 -1]", "shear on (1 2 3) along [-1 -1 1]", "shear on (1 2 3) along [1 1 -1]"], "about": "The ideal strength is the first peak of the true stress against the engineering strain, along a path that keeps the cell's periodicity and the symmetry that the load leaves. It is an upper bound for a crystal with no defects, and real ones usually fail far below it. Each functional followed its own path in VASP 6.6.1 (a patched build). On the cases calculated so far, the main method missed its check against published measurements, most of them taken from abstracts or at second hand: a crystal's lowest limit in shear differed from the stress at an indenter's first pop-in by 38% (1.9 GPa) at the median of 22 crystals, and was the higher in 12, and the order was right in 83% of the pairs whose measurements differ by over 30%."}], "members": [{"member": "tension along [1 0 0]", "note": "In r²SCAN the path becomes unstable at about 26.2% strain and 24.2 GPa, which is 50% of its highest stress, by a soft phonon at q = (0.5, 0, 0.5). Beyond that the crystal would leave this path. It may fail there, or turn into a less symmetric form that carries more, which wasn't followed. At the highest stress, r²SCAN has a state with moments of up to 1.87 μB that is 275.9 meV an atom lower. On the same structure its stress is about 35.4 GPa, against 48.5 without spin. That order isn't included.", "r2SCAN": 48.5, "PBEsol": 46.2, "RPBE": 39.8}, {"member": "tension along [1 1 0]", "note": "In r²SCAN the path becomes unstable at about 11.5% strain and 30.2 GPa, which is 75% of its highest stress, by a long elastic wave that runs along about (0, -1, 0) in x, y and z and moves the atoms along (0, 0, 1). Beyond that the crystal would leave this path. It may fail there, or turn into a less symmetric form that carries more, which wasn't followed. At the highest stress, r²SCAN has a state with moments of up to 0.65 μB that is 29.2 meV an atom lower. On the same structure its stress is about 38.4 GPa, against 40.3 without spin. That order isn't included.", "r2SCAN": 40.3, "PBEsol": 38.0, "RPBE": 32.6}, {"member": "tension along [1 1 1]", "note": "At the highest stress, r²SCAN has a state with moments of up to 0.75 μB that is 18.8 meV an atom lower. On the same structure its stress is about 30.4 GPa, against 33.5 without spin. That order isn't included.", "r2SCAN": 33.5, "PBEsol": 29.7, "RPBE": 25.9}, {"member": "tension along [2 1 0]", "note": "In r²SCAN the path becomes unstable at about 21.2% strain and 26.3 GPa, which is 80% of its highest stress, by a soft phonon at q = (0.5, 0, 0.5). Beyond that the crystal would leave this path. It may fail there, or turn into a less symmetric form that carries more, which wasn't followed. At the highest stress, r²SCAN has a state with moments of up to 1.2 μB that is 121.2 meV an atom lower. On the same structure its stress is about 23.1 GPa, against 33.0 without spin. That order isn't included.", "r2SCAN": 33.0, "PBEsol": 31.0, "RPBE": 26.8}, {"member": "tension along [2 1 1]", "note": "At the highest stress, r²SCAN has a state with moments of up to 0.41 μB that is 15.7 meV an atom lower. On the same structure its stress is about 28.7 GPa, against 27.7 without spin. That order isn't included.", "r2SCAN": 27.7, "PBEsol": 23.6, "RPBE": 20.8}, {"member": "tension along [2 2 1]", "note": "In r²SCAN the path becomes unstable at about 17.0% strain and 32.8 GPa, which is 95% of its highest stress, by a long elastic wave that runs along about (1, 0, 0) in x, y and z and moves the atoms along (0, -0.4, -0.9). Beyond that the crystal would leave this path. It may fail there, or turn into a less symmetric form that carries more, which wasn't followed. At the highest stress, r²SCAN has a state with moments of up to 0.66 μB that is 27.4 meV an atom lower. On the same structure its stress is about 31.5 GPa, against 34.5 without spin. That order isn't included.", "r2SCAN": 34.5, "PBEsol": 30.6, "RPBE": 26.7}, {"member": "compression along [1 0 0]", "note": "In r²SCAN the path becomes unstable at about 7.4% strain and 29.0 GPa, which is 14% of its highest stress, by a long elastic wave that runs along about (0.7, -0.7, 0) in x, y and z and moves the atoms along (0.7, 0.7, 0). Beyond that the crystal would leave this path. It may fail there, or turn into a less symmetric form that carries more, which wasn't followed. In r²SCAN there is no peak. The stress hadn't clearly fallen at a strain of 30.0%, where the path was ended. Its highest was 206.0 GPa. In PBEsol there is no peak. The stress hadn't clearly fallen at a strain of 30.0%, where the path was ended. Its highest was 201.0 GPa. In RPBE there is no peak. The stress hadn't clearly fallen at a strain of 30.0%, where the path was ended. Its highest was 179.1 GPa. At the highest stress, r²SCAN has a state with moments of up to 0.94 μB that is 36.2 meV an atom lower. On the same structure its stress is about 217.2 GPa, against 206.0 without spin. That order isn't included."}, {"member": "compression along [1 1 0]", "note": "At the highest stress, r²SCAN has a state with moments of up to 0.33 μB that is 8.1 meV an atom lower. On the same structure its stress is about 36.1 GPa, against 33.3 without spin. That order isn't included.", "r2SCAN": 33.3, "PBEsol": 27.9, "RPBE": 25.0}, {"member": "compression along [1 1 1]", "note": "In r²SCAN the path becomes unstable at about 17.9% strain and 151.9 GPa, which is 37% of its highest stress, by a long elastic wave that runs along about (0, -0.1, 1) in x, y and z and moves the atoms along (-1, 0, 0). Beyond that the crystal would leave this path. It may fail there, or turn into a less symmetric form that carries more, which wasn't followed. In r²SCAN there is no peak. The stress hadn't clearly fallen at a strain of 30.0%, where the path was ended. Its highest was 413.6 GPa. In PBEsol there is no peak. The stress hadn't clearly fallen at a strain of 30.0%, where the path was ended. Its highest was 410.1 GPa. In RPBE there is no peak. The stress hadn't clearly fallen at a strain of 30.0%, where the path was ended. Its highest was 370.3 GPa. That order isn't included."}, {"member": "shear on (0 0 1) along [1 0 0]", "note": "At the highest stress, r²SCAN has a state with moments of up to 0.37 μB that is 12.9 meV an atom lower. On the same structure its stress is about 30.4 GPa, against 30.8 without spin. That order isn't included.", "r2SCAN": 30.8, "PBEsol": 28.0, "RPBE": 24.4}, {"member": "shear on (1 1 0) along [0 0 1]", "note": "At the highest stress, r²SCAN has a state with moments of up to 0.49 μB that is 14.9 meV an atom lower. On the same structure its stress is about 23.9 GPa, against 26.2 without spin. That order isn't included.", "r2SCAN": 26.2, "PBEsol": 22.8, "RPBE": 20.2}, {"member": "shear on (1 1 0) along [1 -1 0]", "note": "In r²SCAN the path becomes unstable at about 35.5% strain and 19.0 GPa, which is 71% of its highest stress, by a soft phonon at q = (0.5, 0.5, 0). Beyond that the crystal would leave this path. It may fail there, or turn into a less symmetric form that carries more, which wasn't followed. At the highest stress, r²SCAN has a state with moments of up to 1.11 μB that is 100.7 meV an atom lower. On the same structure its stress is about 20.5 GPa, against 26.8 without spin. That order isn't included.", "r2SCAN": 26.8, "PBEsol": 25.0, "RPBE": 21.9}, {"member": "shear on (1 1 0) along [1 -1 1]", "note": "At the highest stress, r²SCAN has a state with moments of up to 0.39 μB that is 5.9 meV an atom lower. On the same structure its stress is about 18.6 GPa, against 16.2 without spin. That order isn't included.", "r2SCAN": 16.2, "PBEsol": 13.9, "RPBE": 12.4}, {"member": "shear on (1 1 2) along [-1 -1 1]", "note": "That order isn't included.", "r2SCAN": 14.1, "PBEsol": 12.5, "RPBE": 11.1}, {"member": "shear on (1 1 2) along [1 1 -1]", "note": "In r²SCAN the path becomes unstable at about 12.2% strain and 16.1 GPa, which is 61% of its highest stress, by a long elastic wave that runs along about (0, -1, 0) in x, y and z and moves the atoms along (0.9, 0, 0.5). Beyond that the crystal would leave this path. It may fail there, or turn into a less symmetric form that carries more, which wasn't followed. At the highest stress, r²SCAN has a state with moments of up to 0.54 μB that is 28.0 meV an atom lower. On the same structure its stress is about 24.4 GPa, against 26.5 without spin. That order isn't included.", "r2SCAN": 26.5, "PBEsol": 23.3, "RPBE": 20.6}, {"member": "shear on (1 2 3) along [-1 -1 1]", "note": "That order isn't included.", "r2SCAN": 14.4, "PBEsol": 12.6, "RPBE": 11.3}, {"member": "shear on (1 2 3) along [1 1 -1]", "note": "At the highest stress, r²SCAN has a state with moments of up to 0.38 μB that is 9.6 meV an atom lower. On the same structure its stress is about 22.2 GPa, against 20.5 without spin. That order isn't included.", "r2SCAN": 20.5, "PBEsol": 17.2, "RPBE": 15.3}, {"member": "uniaxial strain normal to (1 0 0)", "note": "In r²SCAN the path becomes unstable at about 29.0% strain and 35.6 GPa, which is 85% of its highest stress, by a soft phonon at q = (0.5, 0, 0.5). Beyond that the crystal would leave this path. It may fail there, or turn into a less symmetric form that carries more, which wasn't followed. At the highest stress, r²SCAN has a state with moments of up to 2.03 μB that is 297.9 meV an atom lower. On the same structure its stress is about 26.8 GPa, against 41.7 without spin. That order isn't included.", "r2SCAN": 41.7, "PBEsol": 40.1, "RPBE": 34.4}, {"member": "uniaxial strain normal to (1 1 0)", "note": "In r²SCAN the path becomes unstable at about 14.3% strain and 34.7 GPa, which is 87% of its highest stress, by a long elastic wave that runs along about (0, -1, 0) in x, y and z and moves the atoms along (0, 0, 1). Beyond that the crystal would leave this path. It may fail there, or turn into a less symmetric form that carries more, which wasn't followed. At the highest stress, r²SCAN has a state with moments of up to 0.7 μB that is 33.9 meV an atom lower. On the same structure its stress is about 36.9 GPa, against 39.7 without spin. That order isn't included.", "r2SCAN": 39.7, "PBEsol": 37.4, "RPBE": 32.1}, {"member": "uniaxial strain normal to (1 1 1)", "note": "At the highest stress, r²SCAN has a state with moments of up to 1.02 μB that is 50.2 meV an atom lower. On the same structure its stress is about 30.5 GPa, against 37.0 without spin. That order isn't included.", "r2SCAN": 37.0, "PBEsol": 33.7, "RPBE": 29.2}, {"member": "biaxial tension in (1 0 0)", "note": "In r²SCAN the path becomes unstable at about 5.8% strain and 18.8 GPa, which is 52% of its highest stress, by a long elastic wave that runs along about (0.7, -0.7, 0) in x, y and z and moves the atoms along (0.7, 0.7, 0). Beyond that the crystal would leave this path. It may fail there, or turn into a less symmetric form that carries more, which wasn't followed. At the highest stress, r²SCAN has a state with moments of up to 1.54 μB that is 127.9 meV an atom lower. On the same structure its stress is about 27.2 GPa, against 35.8 without spin. That order isn't included.", "r2SCAN": 35.8, "PBEsol": 32.8, "RPBE": 28.3}, {"member": "biaxial tension in (1 1 0)", "note": "At the highest stress, r²SCAN has a state with moments of up to 0.51 μB that is 25.3 meV an atom lower. On the same structure its stress is about 25.2 GPa, against 27.0 without spin. That order isn't included.", "r2SCAN": 27.0, "PBEsol": 24.2, "RPBE": 21.3}, {"member": "biaxial tension in (1 1 1)", "note": "At the highest stress, r²SCAN has a state with moments of up to 1.06 μB that is 52.5 meV an atom lower. On the same structure its stress is about 34.1 GPa, against 37.2 without spin. That order isn't included.", "r2SCAN": 37.2, "PBEsol": 35.4, "RPBE": 30.5}, {"member": "hydrostatic tension", "note": "At the highest stress, r²SCAN has a state with moments of up to 1.6 μB that is 176.9 meV an atom lower. On the same structure its stress is about 25.2 GPa, against 33.9 without spin. That order isn't included.", "r2SCAN": 33.9, "PBEsol": 32.5, "RPBE": 28.2}], "agreement": {"margin": 0.2, "all methods": {"on_each_member's_sign": {"agree": 22, "disagree": 0}, "on_each_pair's_order": {"agree": 218, "disagree": 6, "too_close_to_tell": 7}}, "PBEsol against r2SCAN": {"on_each_member's_sign": {"agree": 22, "disagree": 0}, "on_each_pair's_order": {"agree": 220, "disagree": 6, "too_close_to_tell": 5}, "mean_difference": -2.74, "mean_absolute_difference_as_percent_of_the_mean_size": 8.9, "mean_absolute_difference_in_changes_between_members_as_percent_of_their_mean_size": 11.0}, "RPBE against r2SCAN": {"on_each_member's_sign": {"agree": 22, "disagree": 0}, "on_each_pair's_order": {"agree": 219, "disagree": 5, "too_close_to_tell": 7}, "mean_difference": -6.35, "mean_absolute_difference_as_percent_of_the_mean_size": 20.6, "mean_absolute_difference_in_changes_between_members_as_percent_of_their_mean_size": 17.7}}}, {"quantity": "the strain at the peak, in per cent", "methods_and_checks": [{"for": ["tension along [1 0 0]", "tension along [1 1 0]", "tension along [1 1 1]", "tension along [2 1 0]", "tension along [2 1 1]", "tension along [2 2 1]"], "about": "The ideal strength is the first peak of the true stress against the engineering strain, along a path that keeps the cell's periodicity and the symmetry that the load leaves. It is an upper bound for a crystal with no defects, and real ones usually fail far below it. Each functional followed its own path in VASP 6.6.1 (a patched build). On the cases calculated so far, the main method missed its check against published measurements, most of them taken from abstracts or at second hand: the limit in tension should be at least the strength of the best whiskers, nanowires and sheets, and was 2.4 times that at the median of 31 axes. But it was over 10% below in 5, mostly fcc metals along [1 1 0], whose measurements are themselves doubtful. Over all, the order was right in 84% of the pairs whose measurements differ by over 30%."}, {"for": ["compression along [1 0 0]", "compression along [1 1 0]", "compression along [1 1 1]", "uniaxial strain normal to (1 0 0)", "uniaxial strain normal to (1 1 0)", "uniaxial strain normal to (1 1 1)", "biaxial tension in (1 0 0)", "biaxial tension in (1 1 0)", "biaxial tension in (1 1 1)", "hydrostatic tension"], "about": "The ideal strength is the first peak of the true stress against the engineering strain, along a path that keeps the cell's periodicity and the symmetry that the load leaves. It is an upper bound for a crystal with no defects, and real ones usually fail far below it. Each functional followed its own path in VASP 6.6.1 (a patched build). Values of this sort haven't been checked against measurements."}, {"for": ["shear on (0 0 1) along [1 0 0]", "shear on (1 1 0) along [0 0 1]", "shear on (1 1 0) along [1 -1 0]", "shear on (1 1 0) along [1 -1 1]", "shear on (1 1 2) along [-1 -1 1]", "shear on (1 1 2) along [1 1 -1]", "shear on (1 2 3) along [-1 -1 1]", "shear on (1 2 3) along [1 1 -1]"], "about": "The ideal strength is the first peak of the true stress against the engineering strain, along a path that keeps the cell's periodicity and the symmetry that the load leaves. It is an upper bound for a crystal with no defects, and real ones usually fail far below it. Each functional followed its own path in VASP 6.6.1 (a patched build). On the cases calculated so far, the main method missed its check against published measurements, most of them taken from abstracts or at second hand: a crystal's lowest limit in shear differed from the stress at an indenter's first pop-in by 38% (1.9 GPa) at the median of 22 crystals, and was the higher in 12, and the order was right in 83% of the pairs whose measurements differ by over 30%."}], "members": [{"member": "tension along [1 0 0]", "note": "In r²SCAN the path becomes unstable at about 26.2% strain and 24.2 GPa, which is 50% of its highest stress, by a soft phonon at q = (0.5, 0, 0.5). Beyond that the crystal would leave this path. It may fail there, or turn into a less symmetric form that carries more, which wasn't followed. At the highest stress, r²SCAN has a state with moments of up to 1.87 μB that is 275.9 meV an atom lower. On the same structure its stress is about 35.4 GPa, against 48.5 without spin. That order isn't included.", "r2SCAN": 62.5, "PBEsol": 60.0, "RPBE": 60.0}, {"member": "tension along [1 1 0]", "note": "In r²SCAN the path becomes unstable at about 11.5% strain and 30.2 GPa, which is 75% of its highest stress, by a long elastic wave that runs along about (0, -1, 0) in x, y and z and moves the atoms along (0, 0, 1). Beyond that the crystal would leave this path. It may fail there, or turn into a less symmetric form that carries more, which wasn't followed. At the highest stress, r²SCAN has a state with moments of up to 0.65 μB that is 29.2 meV an atom lower. On the same structure its stress is about 38.4 GPa, against 40.3 without spin. That order isn't included.", "r2SCAN": 25.0, "PBEsol": 25.0, "RPBE": 25.0}, {"member": "tension along [1 1 1]", "note": "At the highest stress, r²SCAN has a state with moments of up to 0.75 μB that is 18.8 meV an atom lower. On the same structure its stress is about 30.4 GPa, against 33.5 without spin. That order isn't included.", "r2SCAN": 25.0, "PBEsol": 25.0, "RPBE": 25.0}, {"member": "tension along [2 1 0]", "note": "In r²SCAN the path becomes unstable at about 21.2% strain and 26.3 GPa, which is 80% of its highest stress, by a soft phonon at q = (0.5, 0, 0.5). Beyond that the crystal would leave this path. It may fail there, or turn into a less symmetric form that carries more, which wasn't followed. At the highest stress, r²SCAN has a state with moments of up to 1.2 μB that is 121.2 meV an atom lower. On the same structure its stress is about 23.1 GPa, against 33.0 without spin. That order isn't included.", "r2SCAN": 40.0, "PBEsol": 40.0, "RPBE": 37.5}, {"member": "tension along [2 1 1]", "note": "At the highest stress, r²SCAN has a state with moments of up to 0.41 μB that is 15.7 meV an atom lower. On the same structure its stress is about 28.7 GPa, against 27.7 without spin. That order isn't included.", "r2SCAN": 17.5, "PBEsol": 22.5, "RPBE": 22.5}, {"member": "tension along [2 2 1]", "note": "In r²SCAN the path becomes unstable at about 17.0% strain and 32.8 GPa, which is 95% of its highest stress, by a long elastic wave that runs along about (1, 0, 0) in x, y and z and moves the atoms along (0, -0.4, -0.9). Beyond that the crystal would leave this path. It may fail there, or turn into a less symmetric form that carries more, which wasn't followed. At the highest stress, r²SCAN has a state with moments of up to 0.66 μB that is 27.4 meV an atom lower. On the same structure its stress is about 31.5 GPa, against 34.5 without spin. That order isn't included.", "r2SCAN": 25.0, "PBEsol": 22.5, "RPBE": 22.5}, {"member": "compression along [1 0 0]", "note": "In r²SCAN the path becomes unstable at about 7.4% strain and 29.0 GPa, which is 14% of its highest stress, by a long elastic wave that runs along about (0.7, -0.7, 0) in x, y and z and moves the atoms along (0.7, 0.7, 0). Beyond that the crystal would leave this path. It may fail there, or turn into a less symmetric form that carries more, which wasn't followed. In r²SCAN there is no peak. The stress hadn't clearly fallen at a strain of 30.0%, where the path was ended. Its highest was 206.0 GPa. In PBEsol there is no peak. The stress hadn't clearly fallen at a strain of 30.0%, where the path was ended. Its highest was 201.0 GPa. In RPBE there is no peak. The stress hadn't clearly fallen at a strain of 30.0%, where the path was ended. Its highest was 179.1 GPa. At the highest stress, r²SCAN has a state with moments of up to 0.94 μB that is 36.2 meV an atom lower. On the same structure its stress is about 217.2 GPa, against 206.0 without spin. That order isn't included."}, {"member": "compression along [1 1 0]", "note": "At the highest stress, r²SCAN has a state with moments of up to 0.33 μB that is 8.1 meV an atom lower. On the same structure its stress is about 36.1 GPa, against 33.3 without spin. That order isn't included.", "r2SCAN": 12.0, "PBEsol": 12.0, "RPBE": 12.0}, {"member": "compression along [1 1 1]", "note": "In r²SCAN the path becomes unstable at about 17.9% strain and 151.9 GPa, which is 37% of its highest stress, by a long elastic wave that runs along about (0, -0.1, 1) in x, y and z and moves the atoms along (-1, 0, 0). Beyond that the crystal would leave this path. It may fail there, or turn into a less symmetric form that carries more, which wasn't followed. In r²SCAN there is no peak. The stress hadn't clearly fallen at a strain of 30.0%, where the path was ended. Its highest was 413.6 GPa. In PBEsol there is no peak. The stress hadn't clearly fallen at a strain of 30.0%, where the path was ended. Its highest was 410.1 GPa. In RPBE there is no peak. The stress hadn't clearly fallen at a strain of 30.0%, where the path was ended. Its highest was 370.3 GPa. That order isn't included."}, {"member": "shear on (0 0 1) along [1 0 0]", "note": "At the highest stress, r²SCAN has a state with moments of up to 0.37 μB that is 12.9 meV an atom lower. On the same structure its stress is about 30.4 GPa, against 30.8 without spin. That order isn't included.", "r2SCAN": 28.0, "PBEsol": 28.0, "RPBE": 28.0}, {"member": "shear on (1 1 0) along [0 0 1]", "note": "At the highest stress, r²SCAN has a state with moments of up to 0.49 μB that is 14.9 meV an atom lower. On the same structure its stress is about 23.9 GPa, against 26.2 without spin. That order isn't included.", "r2SCAN": 28.0, "PBEsol": 28.0, "RPBE": 28.0}, {"member": "shear on (1 1 0) along [1 -1 0]", "note": "In r²SCAN the path becomes unstable at about 35.5% strain and 19.0 GPa, which is 71% of its highest stress, by a soft phonon at q = (0.5, 0.5, 0). Beyond that the crystal would leave this path. It may fail there, or turn into a less symmetric form that carries more, which wasn't followed. At the highest stress, r²SCAN has a state with moments of up to 1.11 μB that is 100.7 meV an atom lower. On the same structure its stress is about 20.5 GPa, against 26.8 without spin. That order isn't included.", "r2SCAN": 56.0, "PBEsol": 52.5, "RPBE": 52.5}, {"member": "shear on (1 1 0) along [1 -1 1]", "note": "At the highest stress, r²SCAN has a state with moments of up to 0.39 μB that is 5.9 meV an atom lower. On the same structure its stress is about 18.6 GPa, against 16.2 without spin. That order isn't included.", "r2SCAN": 24.5, "PBEsol": 31.5, "RPBE": 31.5}, {"member": "shear on (1 1 2) along [-1 -1 1]", "note": "That order isn't included.", "r2SCAN": 28.0, "PBEsol": 38.5, "RPBE": 35.0}, {"member": "shear on (1 1 2) along [1 1 -1]", "note": "In r²SCAN the path becomes unstable at about 12.2% strain and 16.1 GPa, which is 61% of its highest stress, by a long elastic wave that runs along about (0, -1, 0) in x, y and z and moves the atoms along (0.9, 0, 0.5). Beyond that the crystal would leave this path. It may fail there, or turn into a less symmetric form that carries more, which wasn't followed. At the highest stress, r²SCAN has a state with moments of up to 0.54 μB that is 28.0 meV an atom lower. On the same structure its stress is about 24.4 GPa, against 26.5 without spin. That order isn't included.", "r2SCAN": 28.0, "PBEsol": 28.0, "RPBE": 28.0}, {"member": "shear on (1 2 3) along [-1 -1 1]", "note": "That order isn't included.", "r2SCAN": 28.0, "PBEsol": 35.0, "RPBE": 35.0}, {"member": "shear on (1 2 3) along [1 1 -1]", "note": "At the highest stress, r²SCAN has a state with moments of up to 0.38 μB that is 9.6 meV an atom lower. On the same structure its stress is about 22.2 GPa, against 20.5 without spin. That order isn't included.", "r2SCAN": 24.5, "PBEsol": 24.5, "RPBE": 24.5}, {"member": "uniaxial strain normal to (1 0 0)", "note": "In r²SCAN the path becomes unstable at about 29.0% strain and 35.6 GPa, which is 85% of its highest stress, by a soft phonon at q = (0.5, 0, 0.5). Beyond that the crystal would leave this path. It may fail there, or turn into a less symmetric form that carries more, which wasn't followed. At the highest stress, r²SCAN has a state with moments of up to 2.03 μB that is 297.9 meV an atom lower. On the same structure its stress is about 26.8 GPa, against 41.7 without spin. That order isn't included.", "r2SCAN": 57.0, "PBEsol": 57.0, "RPBE": 57.0}, {"member": "uniaxial strain normal to (1 1 0)", "note": "In r²SCAN the path becomes unstable at about 14.3% strain and 34.7 GPa, which is 87% of its highest stress, by a long elastic wave that runs along about (0, -1, 0) in x, y and z and moves the atoms along (0, 0, 1). Beyond that the crystal would leave this path. It may fail there, or turn into a less symmetric form that carries more, which wasn't followed. At the highest stress, r²SCAN has a state with moments of up to 0.7 μB that is 33.9 meV an atom lower. On the same structure its stress is about 36.9 GPa, against 39.7 without spin. That order isn't included.", "r2SCAN": 24.0, "PBEsol": 24.0, "RPBE": 24.0}, {"member": "uniaxial strain normal to (1 1 1)", "note": "At the highest stress, r²SCAN has a state with moments of up to 1.02 μB that is 50.2 meV an atom lower. On the same structure its stress is about 30.5 GPa, against 37.0 without spin. That order isn't included.", "r2SCAN": 27.0, "PBEsol": 27.0, "RPBE": 27.0}, {"member": "biaxial tension in (1 0 0)", "note": "In r²SCAN the path becomes unstable at about 5.8% strain and 18.8 GPa, which is 52% of its highest stress, by a long elastic wave that runs along about (0.7, -0.7, 0) in x, y and z and moves the atoms along (0.7, 0.7, 0). Beyond that the crystal would leave this path. It may fail there, or turn into a less symmetric form that carries more, which wasn't followed. At the highest stress, r²SCAN has a state with moments of up to 1.54 μB that is 127.9 meV an atom lower. On the same structure its stress is about 27.2 GPa, against 35.8 without spin. That order isn't included.", "r2SCAN": 20.0, "PBEsol": 24.0, "RPBE": 22.0}, {"member": "biaxial tension in (1 1 0)", "note": "At the highest stress, r²SCAN has a state with moments of up to 0.51 μB that is 25.3 meV an atom lower. On the same structure its stress is about 25.2 GPa, against 27.0 without spin. That order isn't included.", "r2SCAN": 13.1, "PBEsol": 12.0, "RPBE": 12.0}, {"member": "biaxial tension in (1 1 1)", "note": "At the highest stress, r²SCAN has a state with moments of up to 1.06 μB that is 52.5 meV an atom lower. On the same structure its stress is about 34.1 GPa, against 37.2 without spin. That order isn't included.", "r2SCAN": 20.0, "PBEsol": 20.0, "RPBE": 20.0}, {"member": "hydrostatic tension", "note": "At the highest stress, r²SCAN has a state with moments of up to 1.6 μB that is 176.9 meV an atom lower. On the same structure its stress is about 25.2 GPa, against 33.9 without spin. That order isn't included.", "r2SCAN": 16.0, "PBEsol": 16.0, "RPBE": 16.0}], "agreement": {"margin": 2.0, "all methods": {"on_each_member's_sign": {"agree": 22, "disagree": 0}, "on_each_pair's_order": {"agree": 179, "disagree": 5, "too_close_to_tell": 47}}, "PBEsol against r2SCAN": {"on_each_member's_sign": {"agree": 22, "disagree": 0}, "on_each_pair's_order": {"agree": 179, "disagree": 5, "too_close_to_tell": 47}, "mean_difference": 1.09, "mean_absolute_difference_as_percent_of_the_mean_size": 6.9, "mean_absolute_difference_in_changes_between_members_as_percent_of_their_mean_size": 24.5}, "RPBE against r2SCAN": {"on_each_member's_sign": {"agree": 22, "disagree": 0}, "on_each_pair's_order": {"agree": 183, "disagree": 5, "too_close_to_tell": 43}, "mean_difference": 0.723, "mean_absolute_difference_as_percent_of_the_mean_size": 6.4, "mean_absolute_difference_in_changes_between_members_as_percent_of_their_mean_size": 22.4}}}]}